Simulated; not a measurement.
{"property": "how strain changes a point defect's energies", "host": "zinc-blende ZnS", "formula": "ZnS", "defect": "an interstitial H", "symbol": "H_i", "method": "Plane-wave PAW DFT, in a supercell of 256 sites with one k-point away from Γ, Gaussian smearing of 0.01 eV and no symmetry, at 0 K and without vibrations, dispersion or spin–orbit coupling. Each charge starts from its own lowest site, structure and spin, which a search of many sites, rebonded shapes and random moves had found in r²SCAN and HSE06, without strain and with an older build. HSE06 relaxed the atoms to 0.005 eV/Å without strain, and to 0.01 at each strain of the series. DD-r²SCAN and r²SCAN each moved the atoms again, without strain. Each method has its own lattice and elastic constants, and its cutoff's middle is 510 eV in HSE06, 570 eV in DD-r²SCAN and 570 eV in r²SCAN. DD-r²SCAN is a dielectric-dependent global hybrid on r²SCAN, whose 18.4% of exact exchange is the inverse of r²SCAN's optical permittivity. G₀W₀ gives only the slope of the host's gap, on r²SCAN's orbitals and lattice and among 6×6×6 k-points. Each relaxed cell was searched for lower electronic states. A strained one starts from the unstrained structure and magnetic order, so another form may come lower under strain. Dipoles come from the stress less the perfect supercell's, averaged over the defect's own symmetry. Charged formation energies have Kumagai and Oba's correction, with r²SCAN's static permittivity and its slope in the strain. Their dipoles take the band edge's own slope, in place of the program's estimated offset.", "known_error": "Against measurements, and as a share of their mean size, HSE06 missed the volumes of 12 dopants in Si, Ge, GaAs and diamond by 20% on average, the pressure shifts of 16 levels in Si, Ge, GaAs and InP by 19%, and the traceless dipoles of 6 defects in Si and diamond by 26%, with every clear sign right. Most of those levels' shifts are largely the band's own. No other host was checked, and so no oxide or nitride.", "definitions": "Strain and stress are positive in tension. The conventional cell's a lies along x and its b in the plane of x and y, and tensors are listed as xx, yy, zz, yz, xz and xy. The elastic dipole is minus the formation energy's slope in the strain, with the atoms' chemical potentials fixed. The relaxation volume is that energy's slope in the pressure, where 1 Å³ is 6.24 meV/GPa. It's the crystal's change of volume at a fixed number of sites. An atom's listed neighbours are only its nearest, and may leave out bonds that are over about a tenth longer. A charged defect's values depend on where its electrons go, and have the Fermi level tied to the valence band's top unless they name the conduction band. Where a strain splits either edge, dipoles and slopes take its mean, while the series takes the highest valence state and the lowest conduction one. Under biaxial strain the crystal is a film on the named plane with a free face, and under uniaxial stress a bar along the named direction with free sides, both by linear elasticity. Slopes are for the printed orientation under each equivalent plane or direction. The series takes at each sign the one that lowers the energy most, as if the defect could turn. Each charge is oriented and turned by itself, so the difference of two charges' printed slopes needn't be a level's.", "notes": ["At a biaxial strain of -2% in HSE06, the charge +1 may have changed its form, as an atom moved 0.38 Å."], "host_crystal": {"space_group": "F-43m", "a_b_c_Å": {"HSE06": [5.425, 5.425, 5.425], "DD-r²SCAN": [5.393, 5.393, 5.393], "r²SCAN": [5.39, 5.39, 5.39]}, "volume_per_atom_Å3": {"HSE06": 19.96, "DD-r²SCAN": 19.61, "r²SCAN": 19.58}, "bulk_modulus_GPa": {"HSE06": 75, "DD-r²SCAN": 80, "r²SCAN": 79}, "elastic_constants_in_HSE06_GPa": {"C11": 103, "C12": 61, "C44": 48}, "band_gap_eV": {"HSE06": 3.28, "DD-r²SCAN": 3.93, "r²SCAN": 2.71}, "gap_under_pressure_meV_per_GPa": {"HSE06": 63.2, "DD-r²SCAN": 61.7, "r²SCAN": 58.5, "G₀W₀": 63.8}, "dipole_to_add_per_unit_charge_for_the_conduction_band_in_HSE06_eV": [4.7, 4.7, 4.7, 0.0, 0.0, 0.0]}, "states": [{"charge": 1, "net_spin_μB": 0, "structure_in_HSE06": {"point_group_within_0.04_Å": "3m", "in_words": "One H lies between the sites, with 1 S at 1.34 Å. The host's other largest moves are Zn by 0.77 Å and S by 0.39 Å.", "nearest_atoms_Å": ["H 0.00 0.00 0.00", "S 0.77 0.77 0.77", "Zn -1.25 -1.26 -1.26"]}, "Bader_charges_and_volumes_in_HSE06": "H -0.06 e and 6.1 Å³; the perfect host's S -0.98 e and 26.7 Å³; the perfect host's Zn +0.98 e and 13.2 Å³", "elastic_dipole_eV": {"HSE06": [6.7, 6.7, 6.7, 1.0, 1.0, 1.0], "DD-r²SCAN": [6.9, 6.9, 6.9, 1.0, 1.0, 1.0], "r²SCAN": [6.8, 6.8, 6.8, 0.9, 0.9, 0.9]}, "relaxation_volume_Å3": {"HSE06": 14.3, "DD-r²SCAN": 13.7, "r²SCAN": 13.8}, "relaxation_volume_with_the_Fermi_level_at_the_conduction_band_Å3": {"HSE06": 24.4, "DD-r²SCAN": 23.6, "r²SCAN": 23.2}, "slopes_of_the_formation_energy": {"meV_per_%_of_biaxial_strain": {"(0 0 1), (0 1 0), (1 0 0)": {"HSE06": -55, "DD-r²SCAN": -55, "r²SCAN": -55}}, "meV_per_%_of_strain_under_uniaxial_stress": {"[1 1 0], [0 1 1], [1 0 1]": {"HSE06": -38, "DD-r²SCAN": -37, "r²SCAN": -37}, "[1 -1 0], [1 0 -1], [0 1 -1]": {"HSE06": -18, "DD-r²SCAN": -19, "r²SCAN": -19}}}}, {"charge": -1, "net_spin_μB": 0, "structure_in_HSE06": {"point_group_within_0.04_Å": "mm2", "in_words": "One H lies between the sites, with 2 Zn at 1.81 to 1.82 Å. The host's other largest moves are Zn by 0.48 Å and Zn by 0.47 Å.", "nearest_atoms_Å": ["H 0.00 0.00 0.00", "Zn 1.07 1.07 1.00", "Zn -1.07 -1.07 1.00"]}, "Bader_charges_and_volumes_in_HSE06": "H -0.52 e and 6.6 Å³", "elastic_dipole_eV": {"HSE06": [1.7, 1.7, 2.0, 0.0, 0.0, -1.2], "DD-r²SCAN": [1.7, 1.7, 2.0, 0.0, 0.0, -1.3], "r²SCAN": [1.6, 1.6, 1.9, 0.0, 0.0, -1.4]}, "relaxation_volume_Å3": {"HSE06": 3.8, "DD-r²SCAN": 3.6, "r²SCAN": 3.5}, "relaxation_volume_with_the_Fermi_level_at_the_conduction_band_Å3": {"HSE06": -6.3, "DD-r²SCAN": -6.3, "r²SCAN": -5.9}, "slopes_of_the_formation_energy": {"meV_per_%_of_biaxial_strain": {"(0 0 1)": {"HSE06": -11, "DD-r²SCAN": -11, "r²SCAN": -9}, "(0 1 0), (1 0 0)": {"HSE06": -17, "DD-r²SCAN": -16, "r²SCAN": -16}}, "meV_per_%_of_strain_under_uniaxial_stress": {"[1 1 0]": {"HSE06": 6, "DD-r²SCAN": 7, "r²SCAN": 9}, "[1 -1 0]": {"HSE06": -17, "DD-r²SCAN": -18, "r²SCAN": -18}, "[1 0 -1], [0 1 1], [0 1 -1], [1 0 1]": {"HSE06": -8, "DD-r²SCAN": -8, "r²SCAN": -8}}}}], "levels": [{"transition": "(+1/-1)", "above_the_valence_band_eV": {"HSE06": 2.26, "DD-r²SCAN": 2.42, "r²SCAN": 1.7}, "growth_of_its_distance_from_the_valence_band_meV_per_GPa": {"HSE06": -33, "DD-r²SCAN": -32, "r²SCAN": -32}, "growth_of_its_distance_from_the_conduction_band_meV_per_GPa": {"HSE06": 96, "DD-r²SCAN": 93, "r²SCAN": 91}}], "agreement_of_the_methods": "Each of the defect's volumes and slopes has 3 methods. Of the 14 that aren't close to zero, they agree on every sign, and their range is a median 5% of the largest size. They agree on the order of the charges' volumes.", "series_in_HSE06": {"hydrostatic_pressure": {"volume_change_%": [-1.5, 0.0, 1.5], "pressure_GPa": [1.16, 0.0, -1.09], "band_gap_eV": [3.356, 3.285, 3.214], "charge_+1": {"change_in_formation_energy_meV": [101, 0, -99], "the_same_at_the_conduction_band_meV": [173, 0, -170], "mean_distance_from_H_to_its_1_nearest_S_Å": [1.337, 1.337, 1.338]}, "charge_-1": {"change_in_formation_energy_meV": [25, 0, -28], "mean_distance_from_H_to_its_2_nearest_Zn_Å": [1.821, 1.815, 1.808]}, "(+1/-1)_above_the_valence_band_eV": [2.218, 2.256, 2.292]}, "biaxial_strain_on_(0 0 1)_unless_another_is_named": {"strain_%": [-2.0, -1.0, 0.0, 1.0, 2.0], "stress_GPa": [-1.97, -0.95, 0.0, 0.9, 1.75], "volume_change_per_unit_strain": 0.82, "band_gap_eV": [3.301, 3.295, 3.285, 3.195, 3.109], "rise_of_the_valence_top_beyond_its_mean_slope_meV": [58, 27, 0, 50, 95], "what_spin–orbit_coupling_would_add_to_that_rise_meV": [-1, 0, 0, -14, -19], "charge_+1": {"change_in_formation_energy_meV": [146, 77, 0, -9, -28], "the_same_at_the_conduction_band_meV": [162, 88, 0, -99, -204], "mean_distance_from_H_to_its_1_nearest_S_Å": [1.341, 1.338, 1.337, 1.338, 1.339]}, "charge_-1": {"plane": ["(0 0 1)", "(0 0 1)", null, "(0 1 0)", "(0 1 0)"], "change_in_formation_energy_meV": [-30, -15, 0, -65, -122], "mean_distance_from_H_to_its_2_nearest_Zn_Å": [1.808, 1.813, 1.815, 1.808, 1.802]}, "(+1/-1)_above_the_valence_band_eV": [2.168, 2.21, 2.256, 2.228, 2.209]}, "uniaxial_stress_along_[1 1 0]_unless_another_is_named": {"strain_%": [-1.0, 0.0, 1.0], "stress_GPa": [-0.96, 0.0, 0.92], "volume_change_per_unit_strain": 0.42, "band_gap_eV": [3.261, 3.285, 3.238], "rise_of_the_valence_top_beyond_its_mean_slope_meV": [42, 0, 25], "what_spin–orbit_coupling_would_add_to_that_rise_meV": [-13, 0, -5], "charge_+1": {"direction": ["[1 -1 0]", null, "[1 1 0]"], "change_in_formation_energy_meV": [60, 0, -16], "the_same_at_the_conduction_band_meV": [36, 0, -63], "mean_distance_from_H_to_its_1_nearest_S_Å": [1.337, 1.337, 1.338]}, "charge_-1": {"direction": ["[1 1 0]", null, "[1 -1 0]"], "change_in_formation_energy_meV": [-49, 0, -43], "mean_distance_from_H_to_its_2_nearest_Zn_Å": [1.803, 1.815, 1.807]}, "(+1/-1)_above_the_valence_band_eV": [2.202, 2.256, 2.243]}}, "run_times": ["HSE06 relaxation and search for lower states of the perfect supercell, in the DFT code (256 atoms): 72 s on one H200.", "HSE06 relaxation and search for lower states, in the DFT code, 2 runs (257 atoms): 83 to 87 s each on one H200.", "HSE06 relaxations and searches for lower states under strain of the perfect supercell, in the DFT code, 5 runs (256 atoms): 132 to 258 s each on one H200.", "HSE06 relaxations and searches for lower states under strain, in the DFT code, 2 runs (257 atoms): 573 to 589 s each on one H200.", "DD-r²SCAN relaxation and search for lower states of the perfect supercell, in the DFT code (256 atoms): 98 s on one H200.", "DD-r²SCAN relaxation and search for lower states, in the DFT code, 2 runs (257 atoms): 121 to 122 s each on one H200.", "r²SCAN relaxation and search for lower states of the perfect supercell, in the DFT code (256 atoms): 295 s on 32 vCPUs (AMD EPYC).", "r²SCAN relaxation and search for lower states, in the DFT code, 2 runs (257 atoms): 278 to 431 s each on 32 vCPUs (Intel Xeon)."]}